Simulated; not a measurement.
{"material": "Cmcm Al₂TiO₅(011) on I-42d AgInS₂(110)", "family": "junctions of semiconductors and insulators", "design": {"substrate": "AgInS2", "film": "Al2TiO5", "fit": 1}, "method": "One abrupt interface between two stoichiometric slabs in vacuum, at 0 K, with the film strained to the substrate. Indices are on the axes of each space group's standard setting. Each crystal was relaxed beforehand in r²SCAN+rVV10 in VASP. The learned potential PET-MAD ranked its faces and endings, and with D3 chose the arrangement, and but for magnetic metals and some other magnets set the film's thinning and inner displacements and each slab's far face, which DFT holds as they are. r²SCAN+rVV10 in our DFT code (PAW, 480 eV, dipole correction) relaxed up to 6 Å on each side of the interface, and the same atoms of each slab alone, for up to three pairs of endings. The values are those of the pair with the highest work of separation less the cost of its two cuts, which is the potential's less what the bare slabs gain in DFT. Band edges are those of the unstrained bulk crystals in HSE06, plus any spin–orbit shift from r²SCAN in VASP, lined up by the atoms' potentials in each slab's middle, and followed to the interface along any field there.", "check_against_measurements": {"summary": "The valence offsets were compared with published measurements on 103 pairs, whatever face was measured, and the conduction offsets on 40, many of them derived from measured gaps. They were 0.91 and 0.93 eV off (root mean square). Half of the valence offsets were within 0.38 eV, but 19 missed by over 1 eV, and the worst by 3.9 eV. Sorted afterwards, those with a face that is said to be made neutral by a partly filled plane, or with a warning of a field, did no better than predicting no change, and those with a gap of over 6 eV were about 1.2 eV off. The work and the dipole are unchecked. About a fifth of the library was added after this comparison: most of its magnets, ordered alloys and semimetals, every crystal of over 24 atoms, and those with Pr, Nd or a noble gas.", "properties": {"valence offset": {"bar": "missed, with a mean error in a change of 0.92 eV, against a bar of 0.35 and 1.76 for predicting no change", "least_change_taken_as_resolved": "0.95 eV"}, "conduction offset": {"bar": "missed, with a mean error in a change of 0.70 eV, against a bar of 0.35 and 1.42 for predicting no change", "least_change_taken_as_resolved": "0.95 eV"}}}, "known_limit": "Our DFT code often warns that a k-mesh, which is shifted off Γ, lacks the crystal's symmetry. For 107 bulk crystals with that warning, the HSE06 gaps were within 0.1 eV of VASP's. Its effect on the slabs is untested.", "warnings": ["Nothing tests how far the two crystals would react in time, or whether this interface could be grown. Other faces, endings or oxygen contents can give very different values."], "caution": "Some of these results are doubtful; see the notes after them.", "substrate": {"formula": "AgInS2", "space_group": "I-42d", "lattice_lengths_A": [5.877, 5.877, 11.228], "face": "(110)", "cells_in_the_ending": 1, "outer_planes_before_relaxing": "AgInS₂, AgInS₂ at 2.1 Å", "on_the_relaxed_bare_face": "each element's outermost atom lies at a depth of 0.0 Å for S, 1.0 Å for In and 1.0 Å for Ag", "hse06_gap_eV": 1.45, "r2scan_rvv10_gap_without_spin_orbit_coupling_eV": 0.78, "spin_orbit_coupling_included": true, "bare_ionisation_energy_eV": 6.36, "bare_electron_affinity_eV": 4.9}, "film": {"formula": "Al2TiO5", "space_group": "Cmcm", "lattice_lengths_A": [3.59, 9.327, 9.641], "face": "(011)", "cells_in_the_ending": 1, "outer_planes_before_relaxing": "O, AlTiO at 0.6 Å, O₂ at 1.0 Å, Al at 1.4 Å (the cut goes through a plane of O₂, and leaves it partly filled, with O)", "on_the_relaxed_bare_face": "each element's outermost atom lies at a depth of 0.0 Å for O, 0.5 Å for Ti and 0.7 Å for Al", "note": "The lattice lengths are the unstrained crystal's, and the bare levels the strained film's.", "hse06_gap_eV": 4.72, "r2scan_rvv10_gap_without_spin_orbit_coupling_eV": 3.43, "spin_orbit_coupling_included": false, "bare_ionisation_energy_eV": 7.91, "bare_electron_affinity_eV": 3.19}, "fit": "2 cells of Al₂TiO₅(011) on 2 of AgInS₂(110), with [100] along [1-11], in 93.3 Å² and 280 atoms; the film is strained by +0.9% and −4.0% in the plane and +1.7% along its normal", "values": {"valence_offset_eV": -2.06, "conduction_offset_eV": 1.2, "work_of_separation_J_per_m2": 0.47, "shortest_distance_across_A": 2.18, "interface_dipole_eV": -0.51, "alignment": "straddling (type I), with the lower conduction edge in AgInS₂ and the higher valence edge in AgInS₂"}, "standard_errors": {}, "definitions": {"valence_offset_eV": "The film's valence edge less the substrate's.", "conduction_offset_eV": "The film's conduction edge less the substrate's.", "work_of_separation_J_per_m2": "The energy to part the interface into two relaxed slabs, with the film still strained.", "shortest_distance_across_A": "The shortest distance between an atom of the substrate and one of the film.", "interface_dipole_eV": "How far joining raises the film's levels against the substrate's, from where a common vacuum level puts them."}, "search": ["the learned potential PET-MAD, with D3's dispersion, relaxed 32 placings, and has a work of separation of 0.46 J/m² for this one", "AgInS₂ ends, before relaxing and in one cell of its face, in AgInS₂, AgInS₂ at 2.1 Å", "Al₂TiO₅ ends, before relaxing and in one cell of its face, in O, AlTiO at 0.6 Å, O₂ at 1.0 Å, Al at 1.4 Å (the cut goes through a plane of O₂, and leaves it partly filled, with O)"], "other_endings": [], "bonding": "shortest distance across 2.18 Å (O–In, the film's atom first); contacts within 1.17 times their covalent radii and 0.7 Å of both atoms' shortest: O–In 2.1 per nm² at 2.18–2.22 Å, Al–S 2.1 per nm² at 2.37–2.46 Å, Ti–S 1.1 per nm² at 2.69 Å", "structure": {"cell_A": [[6.985, 0.0, 0.0], [2.905, 13.36, 0.0], [0.0, 0.0, 57.6]], "symbols": "S Ag In S S Ag In S S Ag In S S Ag In S S Ag In S S Ag In S S Ag In S S Ag In S S Ag In S S Ag In S S Ag In S S Ag In S S Ag In S S Ag In S S Ag In S S Ag In S S Ag In S S Ag In S S Ag In S S Ag In S S Ag In S S Ag In S O Ti O Al O O Al O O Al O O Al O Ti O O Ti O Al O O Al O O Al O O Al O Ti O O Ti O Al O O Al O O Al O O Al O Ti O O Ti O Al O O Al O O Al O O Al O Ti O O Ti O Al O O Al O O Al O O Al O Ti O O Ti O Al O O Al O O Al O O Al O Ti O O Ti O Al O O Al O O Al O O Al O Ti O O Ti O Al O O Al O O Al O O Al O Ti O O Ti O Al O O Al O O Al O O Al O Ti O O Ti O Al O O Al O O Al O O Al O Ti O O Ti O Al O O Al O O Al O O Al O Ti O O Ti O Al O O Al O O Al O O Al O Ti O", "substrate_atoms": 88, "positions_from_the_learned_potential_A": [[2.33, 0.76, 7.16], [2.69, 2.94, 8.21], [3.34, 13.14, 8.17], [4.9, 4.12, 7.67], [5.76, 0.76, 9.69], [3.2, 0.15, 9.44], [5.97, 3.22, 9.69], [1.25, 4.23, 9.8], [4.82, 4.1, 11.72], [2.93, 13.32, 11.79], [2.47, 3.36, 11.77], [2.4, 0.87, 11.78], [1.37, 4.21, 13.8], [5.96, 3.34, 13.85], [3.49, 0.0, 13.85], [5.83, 0.8, 13.89], [2.34, 0.8, 15.88], [2.47, 3.34, 15.92], [6.98, 0.0, 15.92], [4.86, 4.21, 15.97], [5.88, 0.87, 17.96], [3.49, 0.0, 18.0], [5.96, 3.34, 18.0], [1.32, 4.14, 18.04], [4.81, 4.14, 20.04], [6.98, 0.0, 20.08], [2.47, 3.34, 20.08], [2.39, 0.87, 20.12], [1.37, 4.21, 22.11], [5.96, 3.34, 22.16], [3.49, 0.0, 22.16], [5.83, 0.8, 22.2], [2.31, 0.92, 24.14], [2.34, 3.53, 24.5], [6.98, 0.09, 24.27], [4.84, 4.16, 24.34], [5.57, 0.95, 26.12], [6.25, 12.97, 26.03], [5.77, 3.4, 26.55], [1.19, 3.98, 26.72], [4.71, 4.34, 28.55], [0.35, 0.25, 27.61], [2.58, 3.17, 28.74], [2.61, 0.83, 28.17], [7.27, 7.44, 7.16], [7.64, 9.62, 8.21], [5.38, 6.46, 8.17], [2.86, 10.8, 7.67], [3.72, 7.44, 9.69], [8.14, 6.83, 9.44], [3.93, 9.9, 9.69], [6.2, 10.91, 9.8], [2.78, 10.78, 11.72], [4.97, 6.64, 11.79], [7.42, 10.04, 11.77], [7.35, 7.55, 11.78], [6.31, 10.89, 13.8], [3.92, 10.02, 13.85], [8.44, 6.68, 13.85], [3.79, 7.48, 13.89], [7.28, 7.48, 15.88], [7.42, 10.02, 15.92], [4.94, 6.68, 15.92], [2.82, 10.89, 15.97], [3.84, 7.55, 17.96], [8.44, 6.68, 18.0], [3.92, 10.02, 18.0], [6.26, 10.82, 18.04], [2.77, 10.82, 20.04], [4.94, 6.68, 20.08], [7.42, 10.02, 20.08], [7.33, 7.55, 20.12], [6.31, 10.89, 22.11], [3.92, 10.02, 22.16], [8.44, 6.68, 22.16], [3.79, 7.48, 22.2], [7.26, 7.49, 24.18], [7.56, 10.06, 24.16], [4.93, 6.61, 24.21], [2.91, 10.97, 24.19], [3.71, 7.48, 26.19], [8.29, 6.41, 26.2], [4.05, 9.92, 26.14], [6.39, 10.54, 26.38], [2.72, 11.05, 27.81], [5.44, 6.71, 27.77], [7.83, 9.53, 28.17], [7.66, 7.18, 28.67], [8.57, 12.82, 50.44], [3.91, 0.04, 49.9], [3.81, 1.8, 50.05], [8.6, 10.94, 49.73], [6.85, 11.19, 49.78], [8.62, 9.13, 49.49], [7.24, 3.19, 48.97], [7.21, 5.09, 48.93], [5.49, 3.4, 48.64], [5.46, 5.34, 48.35], [6.81, 13.22, 48.09], [8.61, 11.12, 47.87], [6.87, 11.37, 47.54], [5.33, 7.02, 47.65], [8.66, 8.87, 47.78], [3.76, 2.52, 47.08], [6.92, 9.44, 47.14], [5.5, 3.05, 46.5], [5.4, 4.87, 46.54], [0.31, 0.56, 46.42], [5.55, 0.95, 46.17], [3.28, 12.12, 45.9], [5.29, 6.55, 45.79], [5.23, 8.46, 45.42], [3.54, 6.71, 45.32], [3.48, 8.65, 44.96], [5.47, 3.01, 44.7], [0.31, 0.82, 44.44], [5.55, 1.21, 44.17], [3.4, 10.27, 44.09], [6.77, 12.08, 44.08], [5.32, 5.73, 43.71], [8.51, 12.61, 43.5], [3.57, 6.27, 43.13], [3.45, 8.07, 43.12], [5.39, 3.78, 43.05], [3.64, 4.17, 42.78], [5.46, 1.97, 42.51], [3.38, 9.69, 42.29], [3.32, 11.66, 41.93], [8.62, 9.91, 41.87], [8.56, 11.88, 41.52], [3.58, 6.24, 41.29], [5.4, 4.05, 41.03], [3.66, 4.44, 40.76], [5.59, 0.14, 40.68], [5.47, 1.95, 40.67], [6.93, 8.96, 40.3], [3.72, 2.48, 40.09], [8.67, 9.5, 39.72], [8.55, 11.3, 39.71], [6.99, 7.01, 39.64], [5.24, 7.4, 39.37], [7.06, 5.2, 39.1], [8.48, 12.92, 38.88], [5.52, 1.53, 38.52], [6.73, 13.14, 38.46], [3.77, 1.75, 38.11], [8.68, 9.47, 37.88], [7.01, 7.28, 37.62], [5.26, 7.66, 37.35], [7.2, 3.37, 37.27], [3.58, 5.18, 37.26], [8.53, 12.19, 36.89], [5.33, 5.71, 36.68], [6.78, 12.72, 36.31], [3.75, 1.17, 36.3], [8.59, 10.24, 36.23], [6.85, 10.63, 35.96], [5.14, 8.41, 35.7], [7.16, 2.79, 35.45], [7.1, 4.71, 35.06], [5.41, 2.96, 34.95], [5.36, 4.89, 34.59], [6.74, 12.7, 34.48], [8.62, 10.5, 34.22], [6.84, 10.85, 34.04], [5.28, 6.56, 33.82], [5.18, 8.38, 33.9], [3.7, 1.99, 33.23], [6.88, 8.96, 33.51], [5.46, 2.56, 32.63], [5.28, 4.39, 32.74], [0.3, 0.07, 32.88], [5.55, 0.32, 32.56], [3.26, 11.61, 32.28], [5.23, 6.07, 32.03], [5.27, 7.97, 31.6], [3.44, 6.32, 31.49], [3.43, 8.19, 31.46], [5.48, 2.28, 30.91], [0.29, 0.27, 30.43], [5.55, 0.47, 30.7], [3.31, 9.58, 30.4], [6.69, 11.43, 30.62], [8.39, 11.99, 30.1], [5.08, 12.82, 50.44], [0.42, 0.04, 49.9], [7.3, 1.8, 50.05], [5.1, 10.94, 49.73], [3.36, 11.19, 49.78], [5.13, 9.13, 49.49], [3.74, 3.19, 48.97], [3.72, 5.09, 48.93], [2.0, 3.4, 48.64], [1.96, 5.34, 48.35], [3.32, 13.22, 48.09], [5.12, 11.12, 47.87], [3.38, 11.37, 47.54], [1.84, 7.02, 47.65], [5.17, 8.87, 47.78], [7.25, 2.52, 47.08], [3.42, 9.44, 47.14], [2.01, 3.05, 46.5], [1.91, 4.87, 46.54], [3.8, 0.56, 46.42], [2.05, 0.95, 46.17], [6.77, 12.12, 45.9], [1.8, 6.55, 45.79], [8.72, 8.46, 45.42], [7.03, 6.71, 45.32], [6.98, 8.65, 44.96], [1.98, 3.01, 44.7], [3.8, 0.82, 44.44], [2.05, 1.21, 44.17], [6.89, 10.27, 44.09], [3.28, 12.08, 44.08], [1.83, 5.73, 43.71], [5.02, 12.61, 43.5], [7.06, 6.27, 43.13], [6.94, 8.07, 43.12], [1.89, 3.78, 43.05], [7.13, 4.17, 42.78], [1.97, 1.97, 42.51], [6.88, 9.69, 42.29], [6.82, 11.66, 41.93], [5.13, 9.91, 41.87], [5.07, 11.88, 41.52], [7.08, 6.24, 41.29], [1.91, 4.05, 41.03], [7.15, 4.44, 40.76], [2.1, 0.14, 40.68], [1.98, 1.95, 40.67], [3.43, 8.96, 40.3], [7.21, 2.48, 40.09], [5.18, 9.5, 39.72], [5.06, 11.3, 39.71], [3.5, 7.01, 39.64], [1.75, 7.4, 39.37], [3.57, 5.2, 39.1], [4.99, 12.92, 38.88], [2.02, 1.53, 38.52], [3.24, 13.14, 38.46], [7.26, 1.75, 38.11], [5.19, 9.47, 37.88], [3.52, 7.28, 37.62], [1.77, 7.66, 37.35], [3.7, 3.37, 37.27], [7.08, 5.18, 37.26], [5.04, 12.19, 36.89], [1.83, 5.71, 36.68], [3.29, 12.72, 36.31], [0.26, 1.17, 36.3], [5.1, 10.24, 36.23], [3.35, 10.63, 35.96], [8.68, 8.42, 35.69], [3.67, 2.79, 35.45], [3.62, 4.72, 35.08], [1.92, 2.97, 34.95], [1.87, 4.9, 34.63], [3.34, 12.69, 34.49], [5.08, 10.48, 34.24], [3.36, 10.89, 33.95], [1.74, 6.55, 33.85], [8.62, 8.39, 33.88], [7.24, 2.04, 33.23], [3.42, 8.86, 33.24], [1.98, 2.57, 32.61], [1.86, 4.39, 32.74], [3.75, 0.08, 32.81], [1.98, 0.42, 32.41], [6.69, 11.51, 32.37], [1.69, 6.08, 32.07], [8.58, 7.99, 31.72], [6.96, 6.14, 31.41], [6.96, 7.96, 30.88], [2.07, 2.45, 30.74], [3.79, 0.22, 30.84], [2.05, 0.51, 30.46], [6.9, 9.66, 30.12], [3.24, 11.35, 30.45], [5.0, 11.91, 30.04]], "relaxed_positions_A": [[2.33, 0.76, 7.16], [2.69, 2.94, 8.21], [3.34, 13.14, 8.17], [4.9, 4.12, 7.67], [5.76, 0.76, 9.69], [3.2, 0.15, 9.44], [5.97, 3.22, 9.69], [1.25, 4.23, 9.8], [4.82, 4.1, 11.72], [2.93, 13.32, 11.79], [2.47, 3.36, 11.77], [2.4, 0.87, 11.78], [1.37, 4.21, 13.8], [5.96, 3.34, 13.85], [3.49, 0.0, 13.85], [5.83, 0.8, 13.89], [2.34, 0.8, 15.88], [2.47, 3.34, 15.92], [6.98, 0.0, 15.92], [4.86, 4.21, 15.97], [5.88, 0.87, 17.96], [3.49, 0.0, 18.0], [5.96, 3.34, 18.0], [1.32, 4.14, 18.04], [4.81, 4.14, 20.04], [6.98, 0.0, 20.08], [2.47, 3.34, 20.08], [2.39, 0.87, 20.12], [1.37, 4.21, 22.11], [5.96, 3.34, 22.16], [3.49, 0.0, 22.16], [5.83, 0.8, 22.2], [2.31, 0.92, 24.14], [2.35, 3.54, 24.48], [6.97, 0.07, 24.25], [4.85, 4.18, 24.34], [5.57, 0.95, 26.11], [6.24, 13.0, 26.04], [5.78, 3.41, 26.54], [1.21, 3.97, 26.73], [4.73, 4.35, 28.56], [0.44, 0.27, 27.49], [2.58, 3.18, 28.75], [2.63, 0.82, 28.22], [7.27, 7.44, 7.16], [7.64, 9.62, 8.21], [5.38, 6.46, 8.17], [2.86, 10.8, 7.67], [3.72, 7.44, 9.69], [8.14, 6.83, 9.44], [3.93, 9.9, 9.69], [6.2, 10.91, 9.8], [2.78, 10.78, 11.72], [4.97, 6.64, 11.79], [7.42, 10.04, 11.77], [7.35, 7.55, 11.78], [6.31, 10.89, 13.8], [3.92, 10.02, 13.85], [8.44, 6.68, 13.85], [3.79, 7.48, 13.89], [7.28, 7.48, 15.88], [7.42, 10.02, 15.92], [4.94, 6.68, 15.92], [2.82, 10.89, 15.97], [3.84, 7.55, 17.96], [8.44, 6.68, 18.0], [3.92, 10.02, 18.0], [6.26, 10.82, 18.04], [2.77, 10.82, 20.04], [4.94, 6.68, 20.08], [7.42, 10.02, 20.08], [7.33, 7.55, 20.12], [6.31, 10.89, 22.11], [3.92, 10.02, 22.16], [8.44, 6.68, 22.16], [3.79, 7.48, 22.2], [7.26, 7.5, 24.18], [7.53, 10.1, 24.19], [4.94, 6.62, 24.21], [2.91, 10.95, 24.21], [3.73, 7.48, 26.21], [8.32, 6.39, 26.14], [4.06, 9.92, 26.16], [6.4, 10.56, 26.42], [2.73, 11.08, 27.83], [5.46, 6.71, 27.79], [7.85, 9.52, 28.18], [7.68, 7.17, 28.67], [8.59, 12.8, 50.46], [3.93, 0.02, 49.91], [3.82, 1.78, 50.06], [8.61, 10.92, 49.75], [6.86, 11.17, 49.8], [8.63, 9.12, 49.51], [7.25, 3.18, 48.98], [7.22, 5.07, 48.95], [5.5, 3.39, 48.66], [5.47, 5.33, 48.36], [6.83, 13.2, 48.11], [8.63, 11.1, 47.89], [6.88, 11.35, 47.56], [5.35, 7.0, 47.67], [8.68, 8.85, 47.79], [3.77, 2.5, 47.1], [6.93, 9.42, 47.15], [5.51, 3.03, 46.52], [5.41, 4.85, 46.56], [0.32, 0.54, 46.44], [5.56, 0.93, 46.18], [3.29, 12.1, 45.92], [5.3, 6.53, 45.81], [5.25, 8.44, 45.44], [3.55, 6.69, 45.34], [3.5, 8.64, 44.98], [5.49, 2.99, 44.72], [0.32, 0.8, 44.45], [5.56, 1.19, 44.18], [3.41, 10.26, 44.11], [6.79, 12.06, 44.1], [5.34, 5.71, 43.73], [8.53, 12.59, 43.51], [3.59, 6.25, 43.15], [3.47, 8.05, 43.14], [5.4, 3.76, 43.06], [3.65, 4.15, 42.79], [5.47, 1.96, 42.53], [3.4, 9.68, 42.3], [3.34, 11.64, 41.95], [8.64, 9.89, 41.88], [8.58, 11.86, 41.54], [3.6, 6.22, 41.31], [5.42, 4.03, 41.04], [3.67, 4.42, 40.77], [5.61, 0.13, 40.7], [5.49, 1.93, 40.69], [6.94, 8.94, 40.32], [3.74, 2.46, 40.1], [8.68, 9.48, 39.74], [8.56, 11.28, 39.73], [7.0, 6.99, 39.65], [5.26, 7.38, 39.38], [7.08, 5.19, 39.12], [8.5, 12.91, 38.89], [5.53, 1.51, 38.54], [6.75, 13.12, 38.47], [3.78, 1.73, 38.13], [8.7, 9.45, 37.9], [7.02, 7.26, 37.63], [5.28, 7.65, 37.36], [7.21, 3.36, 37.29], [3.6, 5.16, 37.28], [8.54, 12.17, 36.91], [5.34, 5.69, 36.69], [6.79, 12.71, 36.33], [3.77, 1.15, 36.32], [8.61, 10.22, 36.24], [6.86, 10.61, 35.97], [5.16, 8.39, 35.72], [7.17, 2.77, 35.46], [7.12, 4.7, 35.08], [5.43, 2.95, 34.98], [5.37, 4.87, 34.6], [6.76, 12.68, 34.5], [8.63, 10.49, 34.24], [6.86, 10.83, 34.05], [5.3, 6.54, 33.84], [5.19, 8.37, 33.91], [3.72, 1.99, 33.27], [6.9, 8.95, 33.52], [5.48, 2.55, 32.63], [5.3, 4.38, 32.76], [0.32, 0.03, 32.84], [5.56, 0.31, 32.59], [3.27, 11.57, 32.29], [5.25, 6.05, 32.04], [5.29, 7.95, 31.62], [3.46, 6.31, 31.51], [3.45, 8.18, 31.47], [5.49, 2.27, 30.91], [0.31, 0.25, 30.6], [5.55, 0.46, 30.72], [3.33, 9.56, 30.4], [6.7, 11.43, 30.63], [8.41, 12.01, 30.11], [5.1, 12.8, 50.46], [0.44, 0.02, 49.91], [7.32, 1.78, 50.06], [5.12, 10.92, 49.75], [3.37, 11.17, 49.8], [5.14, 9.12, 49.51], [3.76, 3.18, 48.98], [3.73, 5.07, 48.95], [2.01, 3.39, 48.66], [1.98, 5.33, 48.36], [3.33, 13.2, 48.11], [5.14, 11.1, 47.89], [3.39, 11.35, 47.56], [1.86, 7.0, 47.67], [5.19, 8.85, 47.79], [7.27, 2.5, 47.1], [3.44, 9.42, 47.15], [2.02, 3.03, 46.52], [1.92, 4.85, 46.56], [3.82, 0.54, 46.44], [2.07, 0.93, 46.18], [6.79, 12.1, 45.92], [1.81, 6.53, 45.81], [8.74, 8.44, 45.44], [7.05, 6.69, 45.34], [6.99, 8.64, 44.98], [1.99, 2.99, 44.72], [3.81, 0.8, 44.45], [2.07, 1.19, 44.18], [6.91, 10.26, 44.11], [3.29, 12.06, 44.1], [1.84, 5.71, 43.73], [5.04, 12.59, 43.51], [7.08, 6.25, 43.15], [6.96, 8.05, 43.14], [1.91, 3.76, 43.06], [7.14, 4.15, 42.79], [1.98, 1.96, 42.53], [6.89, 9.68, 42.3], [6.83, 11.64, 41.95], [5.14, 9.89, 41.88], [5.08, 11.86, 41.54], [7.09, 6.22, 41.31], [1.93, 4.03, 41.04], [7.16, 4.42, 40.77], [2.11, 0.13, 40.7], [1.99, 1.93, 40.69], [3.45, 8.94, 40.32], [7.23, 2.46, 40.1], [5.19, 9.48, 39.74], [5.07, 11.28, 39.73], [3.51, 6.99, 39.65], [1.76, 7.38, 39.38], [3.58, 5.19, 39.12], [5.0, 12.91, 38.89], [2.04, 1.51, 38.54], [3.26, 13.12, 38.47], [7.28, 1.73, 38.13], [5.2, 9.45, 37.9], [3.53, 7.26, 37.63], [1.78, 7.65, 37.36], [3.72, 3.36, 37.29], [7.09, 5.16, 37.28], [5.05, 12.17, 36.91], [1.85, 5.69, 36.69], [3.3, 12.71, 36.33], [0.28, 1.15, 36.32], [5.12, 10.22, 36.24], [3.37, 10.61, 35.97], [8.7, 8.4, 35.71], [3.69, 2.77, 35.46], [3.63, 4.71, 35.09], [1.94, 2.95, 34.97], [1.89, 4.88, 34.63], [3.34, 12.69, 34.49], [5.09, 10.47, 34.27], [3.38, 10.89, 33.97], [1.76, 6.54, 33.87], [8.63, 8.38, 33.89], [7.25, 2.03, 33.24], [3.44, 8.84, 33.25], [2.0, 2.55, 32.64], [1.88, 4.38, 32.76], [3.77, 0.06, 32.84], [2.01, 0.41, 32.47], [6.71, 11.5, 32.39], [1.71, 6.06, 32.08], [8.6, 7.97, 31.74], [6.98, 6.13, 31.43], [6.98, 7.95, 30.9], [2.09, 2.43, 30.78], [3.8, 0.2, 30.87], [2.07, 0.52, 30.5], [6.94, 9.65, 30.16], [3.25, 11.33, 30.46], [5.0, 11.9, 30.06]], "largest_force_eV_per_A": 0.071}, "notes_on_the_results": {"warnings": ["Al₂TiO₅'s bare levels, and so the dipole, are those of its partly filled plane, and may be far from a real surface's. So may the line-up, where the crystals hardly bond."]}, "run_times": ["structure search with the learned potential PET-MAD and D3 (280 atoms): 1,040 s on 16 vCPUs (AMD EPYC).", "r²SCAN+rVV10 potentials and edges of a bulk crystal in our DFT code, 2 runs (8 to 16 atoms): 7 s each on 16 vCPUs (AMD EPYC).", "HSE06 band edges of a bulk crystal in our DFT code, 2 runs (8 to 16 atoms): 11 to 20 s each on 16 vCPUs (AMD EPYC).", "r²SCAN+rVV10 relaxation of a slab in our DFT code, 3 runs (88 to 280 atoms): 173 to 2,736 s each on 16 vCPUs (Intel Xeon).", "r²SCAN+rVV10 single point of a slab in our DFT code, 3 runs (88 to 280 atoms): 70 to 551 s each on 16 vCPUs (Intel Xeon)."]}